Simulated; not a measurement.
{"reaction": "TaCl5 + SiH2Cl2 → TaHCl4 + SiHCl3", "what": "Exchange of ligands in the gas: Cl on Ta changes places with H on the Si of SiH2Cl2.", "about": "One reaction of two uncharged molecules in the gas. The first is a precursor for atomic layer or chemical vapour deposition, a fragment of one or the product of its earlier exchanges, and the other a co-reactant, etchant, by-product or radical that it may meet. Such reactions run where doses overlap, and are only analogues of those on a surface. The reaction was listed by rule, so the same pair may react faster in another way, and its molecules may never have been made. Each is taken as a monomer, though some, such as BH3 and many of Al's, dimerise. Formulas show which atoms are joined, and no multiple bonds.", "method": {"program": "PySCF 2.15.1, in Gaussian basis sets with density fitting. Elements beyond Kr have scalar-relativistic core potentials, and lighter ones no relativity.", "search": "The learned potential OrbMol-v2 searched each molecule's shapes, conformers and spins. It sought the path from random guesses with the bonds half made, and by drawing the free molecules together, and followed each saddle down on both sides. Isomers of one complex are taken to interconvert freely.", "structures": "The lowest few forms of each molecule and the lowest path's saddles were relaxed in ωB97X-D3(BJ), in def2-TZVP with def2-SVP on C and H. So were that path's intermediates, and the reactants' complex and the deepest one where the potential binds them by over 34 kJ/mol, in one whole spin. That functional also gave the harmonic vibrations (by finite differences), the dipoles, the Mayer bond orders and the Hirshfeld charges, whose free atoms are spherical, spin-restricted Hartree–Fock ones.", "energies": "Single points on those structures in def2-TZVPD, with no counterpoise correction. ωB97M-V is the main method, and each molecule has the spin that is lowest in it. Open shells are unrestricted, and so is a singlet saddle, pair's complex or molecule with a partly filled d shell, where ωB97X-D3(BJ) finds that lower. Those states were tested for stability only in that functional, from which the others start. The d⁰ molecules of Cr, Ru and Os were tested too, unless a doubt says otherwise, but are taken as open shells only where all four functionals prefer that by 8 kJ/mol or more, since exact exchange favours it. Other singlet molecules are restricted and untested. r²SCAN has no exact exchange, and usually puts barriers too low. Spin–orbit coupling is left out, but for the levels of free O, OH and halogen atoms, which are from separate first-order PBE0 runs in our DFT code.", "CCSD(T)": "On restricted Hartree–Fock orbitals with a frozen core, in def2-TZVPP, plus MP2's change on going to def2-QZVPP. It isn't extrapolated to a complete basis. Transition metals' outer s and p shells, and the d shells of Ga to Br and In to I, are correlated in these valence bases with no counterpoise correction, which overbinds their saddles and complexes (by up to 26 kJ/mol, or 39%, in a few tests in MP2).", "thermal_terms": "Ideal gases at 1 bar, of rigid rotors with unscaled harmonic vibrations, each in one conformer. The entropy of modes under about 100 cm⁻¹ is damped by Grimme's formula. All the methods share these terms.", "rates": "Transition-state theory from the free reactants over each saddle, with Eckart's tunnelling. That is in series with their meeting, as hard spheres 5 Å across, and with the products' parting, by detailed balance with such a meeting (or for a single product, with its falling apart at kT/h). They're forward rates, in the limit of high pressure, with any complex in a steady state. An error of 10 kJ/mol changes one eightfold at 300 °C. The shared entropies' error can be tenfold too, and isn't in the spread."}, "known_errors": ["Against measurements on small molecules, ωB97M-V missed three of our five marks. Its reaction enthalpies are off by 7 kJ/mol on average (8%) in 27 cases with no transition metal, which passed, and by 20 (24%) in 14 with one, which missed. Its 16 rates of abstraction are off threefold on average, which passed. Its 12 other rates are off twentyfold, and their changes between like cases by 106%, which missed. The worst are its only two of transition metals: Ti(NMe2)4 with NH3 is ten million times too slow, for no known reason, and Fe(CO)4 with H2, which changes spin, 20,000 times too fast. Its 20 activation energies are off by 7 kJ/mol (42%), which missed. In that order CCSD(T), which lacks that Ti case, is off by 6%, 16%, elevenfold, eightfold and 21%. Four more cases have no calculated rate. Nearly all the rates are of silanes and germanes, and none is of Mo, W, Ru, Rh or Ir, nor of an exchange between centres, a silylation, an addition to an oxo or a transfer of O.", "In 47 random cases with a rate, most of them small, a separate search from other random starts gave one over ten times higher in 1 (2%), by 300,000 times, and over ten times lower in 2.", "DFT refines only the potential's lowest saddle for a stage, unless that fails. "], "molecules": {"TaCl5": {"spin": "singlet", "reacting_bonds": ["Ta–Cl 2.27 Å, order 1.22"], "charges_e": ["Ta +0.61"], "dipole_D": 0.0, "symmetry_number": 6}, "SiH2Cl2": {"spin": "singlet", "reacting_bonds": ["Si–H 1.47 Å, order 0.94"], "charges_e": ["Si +0.35"], "dipole_D": 1.23, "symmetry_number": 2}, "TaHCl4": {"spin": "singlet", "reacting_bonds": ["Ta–H 1.73 Å, order 0.96"], "charges_e": ["Ta +0.58"], "dipole_D": 0.38, "symmetry_number": 2}, "SiHCl3": {"spin": "singlet", "reacting_bonds": ["Si–Cl 2.03 Å, order 1.22"], "charges_e": ["Si +0.35"], "dipole_D": 0.83, "symmetry_number": 3}}, "reaction_enthalpy_at_298_K_kJ_mol": {"ωB97M-V": 21.5, "PW6B95-D3(BJ)": 30.1, "PBE0-D3(BJ)": 27.0, "r²SCAN-D4": 31.9, "CCSD(T)": 28.0, "range": "10.4 kJ/mol, 38% of their mean size", "signs": "agree"}, "of_which_zero_point_kJ_mol": 0.0, "reaction_entropy_at_298_K_J_mol_K": 9.8, "ωB97M-V_reaction_free_energy_at_1_bar_kJ_mol": {"100 °C": 17.7, "200 °C": 16.4, "300 °C": 15.1, "400 °C": 13.8}, "paths": [{"whole_spin": "singlet", "tries": 192, "path": "The lowest found. A lower one may exist.", "stages": [{"saddle_between": "the reactants' complex and the products' complex, by descents in DFT", "imaginary_mode_cm-1": "71i", "enthalpy_over_the_free_reactants_at_298_K_kJ_mol": {"ωB97M-V": 66.3, "PW6B95-D3(BJ)": 58.4, "PBE0-D3(BJ)": 57.3, "r²SCAN-D4": 64.7, "CCSD(T)": 67.0, "range": "9.7 kJ/mol, 15% of their mean size", "signs": "agree"}, "of_which_zero_point_kJ_mol": 4.7, "entropy_at_298_K_J_mol_K": -174.3, "parting": ["Ta–Cl 2.54 Å, order 0.53", "Si–H 1.66 Å, order 0.45"], "forming": ["Ta–H 1.87 Å, order 0.45", "Si–Cl 2.27 Å, order 0.74"], "other_bonds_between_the_two": ["Ta–Si 3.20 Å, order 0.16"], "charge_on_the_first_reactants_atoms_e": 0.09, "structure_Å": "Ta 0.00 0.00 0.00; Cl 1.25 -1.79 0.72; Cl 1.29 0.27 -1.84; Cl -1.69 -0.76 1.75; Cl -1.72 1.22 -0.89; Cl 0.72 1.52 1.52; Cl -3.68 -1.61 -1.03; Si -2.20 -2.32 0.18; H -1.09 -1.39 -0.64; H -2.90 -3.05 1.24; Cl -1.15 -3.89 -0.64"}]}], "rates": {"°C": [100, 200, 300, 400], "log10_rate_constant_cm3_per_molecule_and_s": {"ωB97M-V": [-24.9, -22.8, -21.4, -20.4], "PW6B95-D3(BJ)": [-23.8, -21.9, -20.7, -19.8], "PBE0-D3(BJ)": [-23.6, -21.8, -20.6, -19.7], "r²SCAN-D4": [-24.6, -22.6, -21.2, -20.3], "CCSD(T)": [-25.0, -22.9, -21.5, -20.5], "range": [1.4, 1.1, 0.9, 0.8]}, "ωB97M-V_log10_chance_per_collision": [-15.3, -13.2, -11.9, -10.9], "ωB97M-V_limited_at_300_°C_by": "a saddle", "ωB97M-V_tunnelling_factor_at_the_highest_saddle": [1.0, 1.0, 1.0, 1.0]}, "run_times": ["search over shapes, conformers and spins, with the learned potential OrbMol-v2, 4 runs (5 to 6 atoms): 13 to 27 s each on 4 vCPUs (AMD EPYC, Intel Xeon).", "ωB97X-D3(BJ) relaxations and vibrations, and single points in four functionals, in PySCF, 3 runs (5 to 6 atoms): 83 to 623 s each on 8 vCPUs (AMD EPYC, Intel Xeon).", "ωB97X-D3(BJ) relaxations and vibrations, and single points in four functionals, in PySCF (5 atoms): 66 s on 4 vCPUs (AMD EPYC).", "search for a reaction's path, with the learned potential OrbMol-v2, 2 runs (11 atoms): 229 to 430 s each on 16 vCPUs (AMD EPYC).", "ωB97X-D3(BJ) saddle search and vibrations, and single points in four functionals, in PySCF (11 atoms): 3,260 s on 16 vCPUs (AMD EPYC).", "CCSD(T) in a triple-zeta basis, and MP2 in that and a quadruple-zeta one, in PySCF (11 atoms): 4,224 s on 32 vCPUs (AMD EPYC).", "CCSD(T) in a triple-zeta basis, and MP2 in that and a quadruple-zeta one, in PySCF (6 atoms): 460 s on 16 vCPUs (AMD EPYC).", "CCSD(T) in a triple-zeta basis, and MP2 in that and a quadruple-zeta one, in PySCF, 2 runs (5 atoms): 63 to 143 s each on 4 vCPUs (AMD EPYC).", "CCSD(T) in a triple-zeta basis, and MP2 in that and a quadruple-zeta one, in PySCF (6 atoms): 535 s on 8 vCPUs (AMD EPYC)."]}